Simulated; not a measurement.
{"material": "P6₃/mmc CuAlO₂(11-20) on R-3c NaNO₃(10-11)", "family": "junctions of semiconductors and insulators", "design": {"substrate": "NaNO3", "film": "CuAlO2 P6_3/mmc", "fit": 1}, "method": "One abrupt interface between two stoichiometric slabs in vacuum, at 0 K, with the film strained to the substrate. Indices are on the axes of each space group's standard setting. Each crystal was relaxed beforehand in r²SCAN+rVV10 in VASP. The learned potential PET-MAD ranked its faces and endings, and with D3 chose the arrangement, and but for magnetic metals and some other magnets set the film's thinning and inner displacements and each slab's far face, which DFT holds as they are. r²SCAN+rVV10 in our DFT code (PAW, 480 eV, dipole correction) relaxed up to 6 Å on each side of the interface, and the same atoms of each slab alone, for up to three pairs of endings. The values are those of the pair with the highest work of separation less the cost of its two cuts, which is the potential's less what the bare slabs gain in DFT. Band edges are those of the unstrained bulk crystals in HSE06, plus any spin–orbit shift from r²SCAN in VASP, lined up by the atoms' potentials in each slab's middle, and followed to the interface along any field there.", "check_against_measurements": {"summary": "The valence offsets were compared with published measurements on 103 pairs, whatever face was measured, and the conduction offsets on 40, many of them derived from measured gaps. They were 0.91 and 0.93 eV off (root mean square). Half of the valence offsets were within 0.38 eV, but 19 missed by over 1 eV, and the worst by 3.9 eV. Sorted afterwards, those with a face that is said to be made neutral by a partly filled plane, or with a warning of a field, did no better than predicting no change, and those with a gap of over 6 eV were about 1.2 eV off. The work and the dipole are unchecked. About a fifth of the library was added after this comparison: most of its magnets, ordered alloys and semimetals, every crystal of over 24 atoms, and those with Pr, Nd or a noble gas.", "properties": {"valence offset": {"bar": "missed, with a mean error in a change of 0.92 eV, against a bar of 0.35 and 1.76 for predicting no change", "least_change_taken_as_resolved": "0.95 eV"}, "conduction offset": {"bar": "missed, with a mean error in a change of 0.70 eV, against a bar of 0.35 and 1.42 for predicting no change", "least_change_taken_as_resolved": "0.95 eV"}}}, "known_limit": "Our DFT code often warns that a k-mesh, which is shifted off Γ, lacks the crystal's symmetry. For 107 bulk crystals with that warning, the HSE06 gaps were within 0.1 eV of VASP's. Its effect on the slabs is untested.", "warnings": ["Nothing tests how far the two crystals would react in time, or whether this interface could be grown. Other faces, endings or oxygen contents can give very different values."], "caution": "Some of these results are doubtful; see the notes after them.", "substrate": {"formula": "NaNO3", "space_group": "R-3c", "lattice_lengths_A": [5.034, 5.034, 15.959], "face": "(10-11)", "cells_in_the_ending": 2, "outer_planes_before_relaxing": "NaO₂, N₂O₂ at 1.1 Å, Na₂O₄ at 2.1 Å", "on_the_relaxed_bare_face": "each element's outermost atom lies at a depth of 0.0 Å for O, 0.0 Å for Na and 0.9 Å for N", "hse06_gap_eV": 5.13, "r2scan_rvv10_gap_without_spin_orbit_coupling_eV": 3.61, "spin_orbit_coupling_included": false, "bare_ionisation_energy_eV": 7.63, "bare_electron_affinity_eV": 2.5}, "film": {"formula": "CuAlO2", "space_group": "P6_3/mmc", "lattice_lengths_A": [2.834, 2.834, 11.297], "face": "(11-20)", "cells_in_the_ending": 1, "outer_planes_before_relaxing": "Cu₂Al₂O₄, Cu₂Al₂O₄ at 1.4 Å, Cu₂Al₂O₄ at 2.8 Å", "on_the_relaxed_bare_face": "each element's outermost atom lies at a depth of 0.0 Å for O, 0.1 Å for Cu and 0.3 Å for Al", "note": "The lattice lengths are the unstrained crystal's, and the bare levels the strained film's.", "hse06_gap_eV": 3.5, "r2scan_rvv10_gap_without_spin_orbit_coupling_eV": 2.26, "spin_orbit_coupling_included": true, "bare_ionisation_energy_eV": 5.71, "bare_electron_affinity_eV": 2.21}, "fit": "1 cell of CuAlO₂(11-20) on 2 of NaNO₃(10-11), with [1-100] along [1-210], in 55.5 Å² and 194 atoms; the film is strained by +2.6% and −2.4% in the plane and +0.1% along its normal", "values": {"valence_offset_eV": 3.21, "conduction_offset_eV": 1.58, "work_of_separation_J_per_m2": 0.66, "shortest_distance_across_A": 2.08, "interface_dipole_eV": 1.28, "alignment": "staggered (type II), with the lower conduction edge in NaNO₃ and the higher valence edge in CuAlO₂"}, "standard_errors": {}, "definitions": {"valence_offset_eV": "The film's valence edge less the substrate's.", "conduction_offset_eV": "The film's conduction edge less the substrate's.", "work_of_separation_J_per_m2": "The energy to part the interface into two relaxed slabs, with the film still strained.", "shortest_distance_across_A": "The shortest distance between an atom of the substrate and one of the film.", "interface_dipole_eV": "How far joining raises the film's levels against the substrate's, from where a common vacuum level puts them."}, "search": ["the learned potential PET-MAD, with D3's dispersion, relaxed 32 placings, and has a work of separation of 0.77 J/m² for this one", "NaNO₃(10-11) is made neutral by a partly filled outer plane, and ends, before relaxing and in 2 cells of its face, in NaO₂, N₂O₂ at 1.1 Å, Na₂O₄ at 2.1 Å", "CuAlO₂ ends, before relaxing and in one cell of its face, in Cu₂Al₂O₄, Cu₂Al₂O₄ at 1.4 Å, Cu₂Al₂O₄ at 2.8 Å"], "other_endings": [], "bonding": "shortest distance across 2.08 Å (Al–O, the film's atom first); contacts within 1.17 times their covalent radii and 0.7 Å of both atoms' shortest: Al–O 5.4 per nm² at 2.08–2.14 Å, O–Na 3.6 per nm² at 2.17–2.44 Å", "structure": {"cell_A": [[5.034, 0.0, 0.0], [0.0, 11.029, 0.0], [0.0, 0.0, 51.2]], "symbols": "Na O O N O N O O O Na O Na O N O N O O O Na O Na O N O N O O O Na O Na O N O N O Na O Na O O O N O N O Na O Na O O O N O N O Na O Na O O O N O N O Na O O Na O O N O N O Na O O Na O O N O N O O Na O Cu Cu Al Al O O O O Cu Cu Al Al O O O O Cu Cu Al Al O O O O Cu Cu Al Al O O O O Cu Cu Al Al O O O O Cu Cu Al Al O O O O Cu Cu Al Al O O O O Cu Cu Al Al O O O O Cu Cu Al Al O O O O Cu Cu Al Al O O O O Cu Cu Al Al O O O O Cu Cu Al Al O O O O Cu Cu Al Al O O O O", "substrate_atoms": 90, "positions_from_the_learned_potential_A": [[5.02, 2.94, 6.87], [2.87, 3.9, 6.81], [0.99, 0.87, 7.07], [2.37, 4.58, 7.73], [1.13, 4.78, 7.74], [0.15, 0.17, 7.71], [4.03, 0.07, 7.29], [3.08, 5.03, 8.65], [0.51, 10.67, 8.79], [5.0, 6.46, 8.89], [4.28, 2.39, 9.01], [2.52, 0.82, 8.89], [1.87, 7.78, 8.89], [5.02, 2.67, 9.97], [1.23, 2.64, 9.84], [2.5, 8.11, 9.9], [3.76, 8.11, 9.88], [4.5, 2.99, 11.06], [1.91, 8.44, 10.96], [2.53, 4.26, 10.96], [0.66, 5.68, 10.99], [0.0, 9.76, 10.9], [3.2, 0.17, 10.99], [0.02, 5.94, 12.03], [3.81, 5.93, 12.01], [2.55, 0.42, 12.03], [1.3, 0.42, 12.0], [0.63, 6.2, 13.09], [3.15, 0.69, 13.09], [2.52, 7.58, 13.09], [1.89, 3.45, 13.09], [5.03, 2.07, 13.09], [4.41, 8.96, 13.09], [2.52, 3.73, 14.15], [3.78, 3.73, 14.15], [5.03, 9.25, 14.15], [1.26, 9.25, 14.15], [5.03, 5.4, 15.2], [1.89, 4.02, 15.2], [2.52, 10.91, 15.2], [4.41, 9.53, 15.2], [3.15, 6.78, 15.2], [0.63, 1.26, 15.2], [2.52, 7.06, 16.25], [1.26, 7.06, 16.25], [5.03, 1.55, 16.25], [3.78, 1.55, 16.25], [5.03, 8.73, 17.3], [3.15, 7.35, 17.3], [2.52, 3.22, 17.3], [0.63, 1.84, 17.3], [4.41, 4.6, 17.3], [1.89, 10.11, 17.3], [5.03, 4.88, 18.35], [1.26, 4.88, 18.35], [2.52, 10.4, 18.35], [3.78, 10.4, 18.35], [2.52, 6.55, 19.4], [4.41, 5.17, 19.4], [5.03, 1.03, 19.4], [1.89, 10.68, 19.4], [0.63, 7.93, 19.4], [3.15, 2.41, 19.4], [0.03, 8.2, 20.46], [3.83, 8.14, 20.52], [2.54, 2.75, 20.44], [1.29, 2.76, 20.46], [2.62, 9.83, 21.39], [0.68, 8.53, 21.49], [1.98, 5.86, 21.66], [0.06, 4.46, 21.47], [3.18, 3.08, 21.47], [4.22, 0.38, 21.69], [2.64, 6.17, 22.66], [3.9, 6.15, 22.64], [0.12, 0.67, 22.48], [1.3, 0.43, 22.15], [0.27, 8.02, 23.73], [3.14, 9.36, 23.77], [2.05, 6.49, 23.73], [2.62, 1.75, 23.42], [0.26, 4.0, 23.93], [4.91, 1.2, 23.6], [3.38, 10.04, 24.8], [2.72, 11.01, 25.16], [4.34, 4.21, 24.67], [3.29, 3.55, 24.67], [4.43, 9.7, 25.5], [1.72, 5.04, 25.48], [4.41, 5.22, 25.5], [2.7, 7.65, 44.34], [0.59, 2.13, 44.34], [4.16, 10.4, 44.11], [4.16, 4.89, 44.11], [2.68, 9.49, 44.39], [0.6, 0.29, 44.39], [0.6, 3.97, 44.39], [2.68, 5.8, 44.39], [5.02, 7.65, 42.82], [3.3, 2.13, 42.82], [1.64, 10.41, 43.05], [1.64, 4.89, 43.05], [0.02, 9.45, 42.87], [3.27, 0.33, 42.88], [3.27, 3.94, 42.87], [0.02, 5.85, 42.88], [2.49, 7.65, 41.49], [0.8, 2.14, 41.5], [4.16, 10.41, 41.44], [4.16, 4.89, 41.44], [2.49, 9.48, 41.51], [0.79, 0.31, 41.51], [0.79, 3.96, 41.51], [2.49, 5.82, 41.51], [5.0, 7.65, 40.05], [3.32, 2.14, 40.05], [1.64, 10.41, 40.09], [1.64, 4.89, 40.09], [5.0, 9.47, 40.05], [3.32, 0.31, 40.05], [3.32, 3.96, 40.06], [5.0, 5.83, 40.06], [2.48, 7.65, 38.65], [0.81, 2.14, 38.65], [4.16, 10.41, 38.65], [4.16, 4.89, 38.65], [2.48, 9.47, 38.65], [0.81, 0.31, 38.65], [0.8, 3.96, 38.65], [2.48, 5.83, 38.65], [4.99, 7.65, 37.23], [3.32, 2.14, 37.23], [1.64, 10.41, 37.23], [1.64, 4.89, 37.23], [5.0, 9.47, 37.23], [3.32, 0.31, 37.23], [3.32, 3.96, 37.23], [5.0, 5.83, 37.23], [2.48, 7.65, 35.81], [0.81, 2.14, 35.81], [4.16, 10.41, 35.81], [4.16, 4.89, 35.81], [2.48, 9.47, 35.81], [0.81, 0.31, 35.81], [0.8, 3.96, 35.81], [2.48, 5.83, 35.81], [4.99, 7.65, 34.39], [3.32, 2.14, 34.39], [1.64, 10.41, 34.39], [1.64, 4.89, 34.39], [5.0, 9.47, 34.39], [3.32, 0.31, 34.39], [3.32, 3.96, 34.39], [5.0, 5.83, 34.39], [2.48, 7.65, 32.97], [0.81, 2.14, 32.97], [4.16, 10.41, 32.97], [4.16, 4.89, 32.97], [2.48, 9.47, 32.97], [0.81, 0.31, 32.97], [0.8, 3.96, 32.98], [2.48, 5.83, 32.97], [4.99, 7.66, 31.55], [3.32, 2.13, 31.55], [1.63, 10.4, 31.52], [1.64, 4.9, 31.54], [4.99, 9.47, 31.57], [3.31, 0.32, 31.56], [3.32, 3.95, 31.56], [5.0, 5.83, 31.56], [2.48, 7.65, 30.13], [0.79, 2.13, 30.12], [4.13, 10.4, 30.13], [4.16, 4.89, 30.16], [2.46, 9.48, 30.15], [0.77, 0.3, 30.13], [0.8, 3.96, 30.14], [2.49, 5.81, 30.14], [5.01, 7.65, 28.78], [3.33, 2.12, 28.76], [1.6, 10.42, 28.58], [1.65, 4.87, 28.64], [4.99, 9.44, 28.72], [3.26, 0.31, 28.71], [3.31, 3.93, 28.73], [0.0, 5.84, 28.73], [2.59, 7.65, 27.43], [0.64, 2.13, 27.39], [4.13, 10.36, 27.35], [4.18, 4.9, 27.43], [2.56, 9.44, 27.36], [0.6, 0.33, 27.32], [0.7, 3.96, 27.31], [2.62, 5.82, 27.36]], "relaxed_positions_A": [[5.02, 2.94, 6.87], [2.87, 3.9, 6.81], [0.99, 0.87, 7.07], [2.37, 4.58, 7.73], [1.13, 4.78, 7.74], [0.15, 0.17, 7.71], [4.03, 0.07, 7.29], [3.08, 5.03, 8.65], [0.51, 10.67, 8.79], [5.0, 6.46, 8.89], [4.28, 2.39, 9.01], [2.52, 0.82, 8.89], [1.87, 7.78, 8.89], [5.02, 2.67, 9.97], [1.23, 2.64, 9.84], [2.5, 8.11, 9.9], [3.76, 8.11, 9.88], [4.5, 2.99, 11.06], [1.91, 8.44, 10.96], [2.53, 4.26, 10.96], [0.66, 5.68, 10.99], [0.0, 9.76, 10.9], [3.2, 0.17, 10.99], [0.02, 5.94, 12.03], [3.81, 5.93, 12.01], [2.55, 0.42, 12.03], [1.3, 0.42, 12.0], [0.63, 6.2, 13.09], [3.15, 0.69, 13.09], [2.52, 7.58, 13.09], [1.89, 3.45, 13.09], [5.03, 2.07, 13.09], [4.41, 8.96, 13.09], [2.52, 3.73, 14.15], [3.78, 3.73, 14.15], [5.03, 9.25, 14.15], [1.26, 9.25, 14.15], [5.03, 5.4, 15.2], [1.89, 4.02, 15.2], [2.52, 10.91, 15.2], [4.41, 9.53, 15.2], [3.15, 6.78, 15.2], [0.63, 1.26, 15.2], [2.52, 7.06, 16.25], [1.26, 7.06, 16.25], [5.03, 1.55, 16.25], [3.78, 1.55, 16.25], [5.03, 8.73, 17.3], [3.15, 7.35, 17.3], [2.52, 3.22, 17.3], [0.63, 1.84, 17.3], [4.41, 4.6, 17.3], [1.89, 10.11, 17.3], [5.03, 4.88, 18.35], [1.26, 4.88, 18.35], [2.52, 10.4, 18.35], [3.78, 10.4, 18.35], [2.52, 6.55, 19.4], [4.41, 5.17, 19.4], [5.03, 1.03, 19.4], [1.89, 10.68, 19.4], [0.63, 7.93, 19.4], [3.15, 2.41, 19.4], [0.03, 8.2, 20.46], [3.81, 8.18, 20.48], [2.48, 2.72, 20.42], [1.23, 2.72, 20.37], [2.64, 9.87, 21.48], [0.66, 8.5, 21.5], [1.74, 5.83, 21.58], [-0.03, 4.29, 21.49], [3.05, 3.02, 21.49], [4.4, 0.35, 21.51], [2.47, 6.19, 22.52], [3.71, 6.04, 22.44], [0.17, 0.72, 22.4], [1.39, 0.49, 22.27], [-0.18, 7.64, 23.73], [3.55, 9.7, 23.7], [1.99, 6.71, 23.56], [2.51, 1.67, 23.89], [0.3, 4.14, 23.85], [4.8, 1.34, 23.41], [3.85, 10.02, 24.87], [3.4, 11.05, 25.42], [4.38, 4.38, 24.6], [3.34, 3.69, 24.64], [4.6, 9.27, 25.57], [1.74, 5.2, 25.4], [4.45, 5.41, 25.39], [2.68, 7.63, 44.29], [0.57, 2.12, 44.29], [4.14, 10.39, 44.06], [4.14, 4.88, 44.06], [2.66, 9.48, 44.33], [0.58, 0.27, 44.33], [0.58, 3.96, 44.33], [2.66, 5.79, 44.34], [5.0, 7.63, 42.77], [3.27, 2.12, 42.77], [1.62, 10.39, 42.99], [1.62, 4.88, 43.0], [-0.0, 9.44, 42.82], [3.25, 0.32, 42.82], [3.25, 3.92, 42.82], [-0.0, 5.83, 42.82], [2.47, 7.64, 41.44], [0.77, 2.12, 41.44], [4.14, 10.39, 41.38], [4.14, 4.88, 41.38], [2.47, 9.46, 41.45], [0.77, 0.29, 41.45], [0.77, 3.95, 41.45], [2.47, 5.81, 41.45], [4.98, 7.64, 40.0], [3.3, 2.12, 40.0], [1.62, 10.39, 40.04], [1.62, 4.88, 40.04], [4.98, 9.46, 40.0], [3.3, 0.3, 40.0], [3.3, 3.95, 40.0], [4.98, 5.81, 40.0], [2.46, 7.64, 38.59], [0.79, 2.12, 38.59], [4.14, 10.39, 38.59], [4.14, 4.88, 38.59], [2.46, 9.46, 38.59], [0.78, 0.3, 38.59], [0.78, 3.94, 38.59], [2.46, 5.82, 38.59], [4.97, 7.64, 37.17], [3.3, 2.12, 37.17], [1.62, 10.39, 37.17], [1.62, 4.88, 37.17], [4.97, 9.46, 37.17], [3.3, 0.3, 37.17], [3.3, 3.94, 37.17], [4.98, 5.82, 37.17], [2.46, 7.64, 35.75], [0.79, 2.12, 35.75], [4.14, 10.39, 35.75], [4.14, 4.88, 35.75], [2.46, 9.46, 35.75], [0.78, 0.3, 35.75], [0.78, 3.94, 35.76], [2.46, 5.82, 35.75], [4.97, 7.64, 34.33], [3.3, 2.12, 34.33], [1.62, 10.39, 34.34], [1.62, 4.88, 34.34], [4.97, 9.46, 34.34], [3.3, 0.3, 34.33], [3.3, 3.94, 34.34], [4.98, 5.82, 34.34], [2.46, 7.64, 32.92], [0.79, 2.12, 32.92], [4.14, 10.39, 32.92], [4.14, 4.88, 32.92], [2.46, 9.46, 32.92], [0.78, 0.3, 32.92], [0.78, 3.94, 32.92], [2.46, 5.82, 32.92], [4.97, 7.64, 31.51], [3.3, 2.12, 31.51], [1.62, 10.39, 31.47], [1.63, 4.88, 31.49], [4.97, 9.46, 31.5], [3.3, 0.3, 31.5], [3.3, 3.94, 31.51], [4.98, 5.81, 31.51], [2.47, 7.64, 30.09], [0.78, 2.12, 30.07], [4.12, 10.4, 30.08], [4.15, 4.88, 30.11], [2.46, 9.47, 30.08], [0.76, 0.3, 30.07], [0.79, 3.95, 30.07], [2.48, 5.8, 30.08], [5.01, 7.65, 28.74], [3.3, 2.12, 28.71], [1.59, 10.41, 28.53], [1.64, 4.86, 28.6], [4.99, 9.45, 28.66], [3.25, 0.32, 28.65], [3.3, 3.93, 28.67], [0.0, 5.84, 28.69], [2.57, 7.63, 27.37], [0.63, 2.13, 27.28], [4.12, 10.38, 27.32], [4.17, 4.93, 27.39], [2.56, 9.42, 27.31], [0.61, 0.32, 27.24], [0.66, 3.97, 27.21], [2.61, 5.81, 27.3]], "largest_force_eV_per_A": 0.226}, "notes_on_the_results": {"warnings": ["NaNO₃'s bare levels, and so the dipole, are those of its partly filled plane, and may be far from a real surface's. So may the line-up, where the crystals hardly bond.", "The joined cell has rearranged, moving an atom of O in NaNO₃ by 2.8 Å, and another search could end elsewhere.", "Alone, the slab of NaNO₃ has rearranged, moving an atom of O by 2.0 Å. Its bare levels are that slab's, and the work is measured against it."]}, "run_times": ["structure search with the learned potential PET-MAD and D3 (194 atoms): 1,414 s on 16 vCPUs (AMD EPYC).", "r²SCAN+rVV10 potentials and edges of a bulk crystal in our DFT code, 2 runs (8 to 10 atoms): 6 s each on 16 vCPUs (AMD EPYC, Intel Xeon).", "HSE06 band edges of a bulk crystal in our DFT code, 2 runs (8 to 10 atoms): 7 to 10 s each on 16 vCPUs (AMD EPYC, Intel Xeon).", "r²SCAN+rVV10 relaxation of a slab in our DFT code, 3 runs (90 to 194 atoms): 111 to 2,996 s each on 16 vCPUs (AMD EPYC, Intel Xeon).", "r²SCAN+rVV10 single point of a slab in our DFT code, 3 runs (90 to 194 atoms): 29 to 177 s each on 16 vCPUs (AMD EPYC, Intel Xeon)."]}